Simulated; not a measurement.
{"series": "On the (100) face of a rock-salt oxide, TaCl₅ converts the oxide: a metal atom leaves with Cl ligands, and the rest of the reagent stays", "what_changes": "the compound", "about": "These values are gathered from the members' own records, and the series may have further members that aren't given here. A pair of members is compared in the methods that have both. The methods disagree on it if two put it in opposite orders, each by more than any stated margin, and it's otherwise too close to tell if one is within that margin. Signs are counted likewise. A percentage is null where the mean size is within the margin. Agreement between methods doesn't show that they're right.", "quantities": [{"quantity": "the energy of the conversion, in eV", "methods_and_checks": ["A model of a step in thermal atomic layer etching. Materials and reagents are varied systematically, so this pair needn't be a known or workable etch. Each value is the energy of its equation's right side less the left, so a large positive one is a very unfavourable step. What isn't in square brackets is a gas. Each gas is the one written molecule, though some would condense or form dimers, as those of Al and Ga do strongly. A conversion counts from the free reagent and the bare surface, so it includes the binding of all that stays. The merely adsorbed reagent may lie far lower, so a negative value doesn't show that the oxide is etched. Plane-wave PAW DFT, with no zero-point terms. Learned potentials proposed the structures, r²SCAN+rVV10 converged them, and any other method is a single point on those. RPBE has no dispersion term, so can put a state that dispersion binds, as it does a large adsorbed molecule, far too high. This sort of step hasn't been checked against measurements on surfaces. With two or more ligands on the atom, one search alone can miss a far lower form. "], "members": [{"member": "CoO", "note": "[surface] + TaCl₅ → [converted surface, 3 Cl] + CoCl₂. HSE06-D3(BJ) and rev-vdW-DF2 are less sure here. Its own record lists a doubt.", "r²SCAN+rVV10": -2.67, "HSE06-D3(BJ)": -2.79, "rev-vdW-DF2": -2.69, "RPBE": -2.07}, {"member": "MgO", "note": "[surface] + TaCl₅ → [converted surface, 3 Cl] + MgCl₂.", "r²SCAN+rVV10": -1.65, "HSE06-D3(BJ)": -2.01, "rev-vdW-DF2": -1.38, "RPBE": -0.9, "ωB97M-V": -1.97}, {"member": "NiO", "note": "[surface] + TaCl₅ → [converted surface, 3 Cl] + NiCl₂. HSE06-D3(BJ) is less sure here.", "r²SCAN+rVV10": -2.05, "HSE06-D3(BJ)": -2.42, "rev-vdW-DF2": -2.29, "RPBE": -1.68, "ωB97M-V": -2.25}], "agreement": {"margin": 0.03, "all methods but RPBE": {"on_each_member's_sign": {"agree": 3, "disagree": 0}, "on_each_pair's_order": {"agree": 3, "disagree": 0}}, "all methods": {"on_each_member's_sign": {"agree": 3, "disagree": 0}, "on_each_pair's_order": {"agree": 3, "disagree": 0}}, "HSE06-D3(BJ) against r²SCAN+rVV10": {"on_each_member's_sign": {"agree": 3, "disagree": 0}, "on_each_pair's_order": {"agree": 3, "disagree": 0}, "mean_difference": -0.283, "mean_absolute_difference_as_percent_of_the_mean_size": 13.3, "mean_absolute_difference_in_changes_between_members_as_percent_of_their_mean_size": 24.5}, "rev-vdW-DF2 against r²SCAN+rVV10": {"on_each_member's_sign": {"agree": 3, "disagree": 0}, "on_each_pair's_order": {"agree": 3, "disagree": 0}, "mean_difference": 0.00333, "mean_absolute_difference_as_percent_of_the_mean_size": 8.3, "mean_absolute_difference_in_changes_between_members_as_percent_of_their_mean_size": 50.0}, "ωB97M-V against r²SCAN+rVV10": {"on_each_member's_sign": {"agree": 2, "disagree": 0}, "on_each_pair's_order": {"agree": 1, "disagree": 0}, "mean_difference": -0.26, "mean_absolute_difference_as_percent_of_the_mean_size": 14.1, "mean_absolute_difference_in_changes_between_members_as_percent_of_their_mean_size": 30.0}, "RPBE against r²SCAN+rVV10": {"on_each_member's_sign": {"agree": 3, "disagree": 0}, "on_each_pair's_order": {"agree": 3, "disagree": 0}, "mean_difference": 0.573, "mean_absolute_difference_as_percent_of_the_mean_size": 27.0, "mean_absolute_difference_in_changes_between_members_as_percent_of_their_mean_size": 37.3}}}]}